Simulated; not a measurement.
{"material": "Pm-3m YMg(111) on R-3m MgB₉N(0001)", "family": "metals on semiconductors and insulators", "design": {"substrate": "MgB9N", "film": "YMg", "fit": 1}, "method": "One abrupt interface between two stoichiometric slabs in vacuum, at 0 K, with the film strained to the substrate. Indices are on the axes of each space group's standard setting. Each crystal was relaxed beforehand in r²SCAN+rVV10 in VASP. The learned potential PET-MAD ranked its faces and endings, and with D3 chose the arrangement, and but for magnetic metals and some other magnets set the film's thinning and inner displacements and each slab's far face, which DFT holds as they are. r²SCAN+rVV10 in our DFT code (PAW, 480 eV, dipole correction) relaxed up to 6 Å on each side of the interface, and the same atoms of each slab alone, for up to three pairs of endings. The values are those of the pair with the highest work of separation less the cost of its two cuts, which is the potential's less what the bare slabs gain in DFT. Band edges are those of the unstrained bulk crystals in HSE06, plus any spin–orbit shift from r²SCAN in VASP, lined up by the atoms' potentials in each slab's middle, and followed to the interface along any field there.", "check_against_measurements": {"summary": "The barriers were compared with published measurements on 249 pairs, whatever face was measured and with a pair's two barriers related by its measured gap, and were 0.45 eV off for electrons and 0.53 for holes (root mean square), with the largest misses on wide gaps. Their differences between two substrates under one metal beat predicting none, though for electrons only narrowly without the gaps of over 5 eV, but those between two metals on one substrate didn't: they were 0.44 eV off against 0.38, though 70% of those measured at 0.2 eV or more had the right sign. The works were compared with those of 62 pairs, mostly from liquid drops on ceramics or glass and then raised by 28% (the median by which the solid metals' calculated surface energies exceed their liquids' measured surface tensions), and were 0.76 J/m² too high on average, most of all on nitrides, SiC and diamond, and their differences were worse than predicting none (1.04 against 0.54 J/m²). The dipole is unchecked. Where two metals' barriers were calculated to differ by 0.65 eV or more, the measured difference was typically a third of that, so a ranking of metals is the calculation's, and may not hold in real contacts. The 25 electron barriers that were calculated at 0.6 eV or less, with 1.5 eV or more for holes, were 0.5 eV too low on average. About a fifth of the library was added after this comparison: most of its magnets, ordered alloys and semimetals, every crystal of over 24 atoms, and those with Pr, Nd or a noble gas. Eleven electron barriers with those metals, seven of them Cr's, were then 0.77 eV off, or 0.43 without Cr on BN, which was 2.2 eV too low. Three more were stopped unfinished.", "properties": {"electron barrier": {"bar": "missed, with an error in a change of substrate of 0.63 eV, against a bar of 0.40 and 1.31 for predicting no change", "least_change_taken_as_resolved": "0.65 eV"}, "hole barrier": {"bar": "missed, with an error in a change of substrate of 0.80 eV, against a bar of 0.40 and 1.71 for predicting no change", "least_change_taken_as_resolved": "0.8 eV"}}, "failed": {"a barrier's change between two metals on one substrate": "an error of 0.44 eV, against a bar of 0.40 and 0.38 for predicting no change", "work of separation": "an error in a change of 1.04 J/m², against a bar of 0.45 and 0.54 for predicting no change"}}, "known_limit": "Against measurements of liquid metals on crystals with a gap, this method's works of separation did worse than predicting no change. They are those of ideal, clean faces, and can be many times the measured ones, above all on diamond, SiC and nitrides. Our DFT code often warns that a k-mesh, which is shifted off Γ, lacks the crystal's symmetry. For 107 bulk crystals with that warning, the HSE06 gaps were within 0.1 eV of VASP's. Its effect on the slabs is untested.", "warnings": ["Nothing tests how far the two crystals would react in time, or whether this interface could be grown. Other faces, endings or oxygen contents can give very different values."], "caution": "Some of these results are doubtful; see the notes after them.", "substrate": {"formula": "MgB9N", "space_group": "R-3m", "lattice_lengths_A": [5.476, 5.476, 19.963], "face": "(0001)", "cells_in_the_ending": 1, "outer_planes_before_relaxing": "MgB₃, B₃ at 1.4 Å, N at 2.1 Å, B₃ at 2.4 Å", "on_the_relaxed_bare_face": "each element's outermost atom lies at a depth of 0.0 Å for B, 0.0 Å for Mg and 2.1 Å for N", "hse06_gap_eV": 2.35, "r2scan_rvv10_gap_without_spin_orbit_coupling_eV": 1.86, "spin_orbit_coupling_included": false, "bare_ionisation_energy_eV": 5.43, "bare_electron_affinity_eV": 3.08}, "film": {"formula": "YMg", "space_group": "Pm-3m", "lattice_lengths_A": [3.802, 3.802, 3.802], "face": "(111)", "cells_in_the_ending": 1, "outer_planes_before_relaxing": "Y, Mg at 1.1 Å, Y at 2.2 Å", "on_the_relaxed_bare_face": "each element's outermost atom lies at a depth of 0.0 Å for Y and 0.9 Å for Mg", "note": "The lattice lengths are the unstrained crystal's, and the bare levels the strained film's.", "bare_work_function_eV": 2.85}, "fit": "1 cell of YMg(111) on 1 of MgB₉N(0001), with [1-10] along [1-210], in 26.0 Å² and 78 atoms; the film is strained by +1.8% and +1.8% in the plane and −0.3% along its normal", "values": {"electron_barrier_eV": 0.7, "hole_barrier_eV": 1.65, "work_of_separation_J_per_m2": 3.27, "shortest_distance_across_A": 2.4, "interface_dipole_eV": -0.93}, "standard_errors": {"electron_barrier_eV": 0.09, "hole_barrier_eV": 0.09, "interface_dipole_eV": 0.09}, "definitions": {"electron_barrier_eV": "The substrate's conduction edge less the Fermi level.", "hole_barrier_eV": "The Fermi level less the substrate's valence edge.", "work_of_separation_J_per_m2": "The energy to part the interface into two relaxed slabs, with the film still strained.", "shortest_distance_across_A": "The shortest distance between an atom of the substrate and one of the film.", "interface_dipole_eV": "How far joining raises the film's levels against the substrate's, from where a common vacuum level puts them.", "standard_errors": "Rough allowances for tied endings, a field in a slab, charge in r²SCAN's bands or a semimetal's gap on the k-mesh. They aren't statistical, and leave out the method's own error."}, "search": ["the learned potential PET-MAD, with D3's dispersion, relaxed 32 placings of 2 pairs of endings, and has a work of separation of 3.18 J/m² for this one", "MgB₉N ends, before relaxing and in one cell of its face, in MgB₃, B₃ at 1.4 Å, N at 2.1 Å, B₃ at 2.4 Å", "YMg ends, before relaxing and in one cell of its face, in Y, Mg at 1.1 Å, Y at 2.2 Å"], "other_endings": ["in the same DFT with YMg ending in Mg, Y at 1.1 Å, Mg at 2.2 Å, which ranks 0.31 J/m² behind: electron barrier 1.09 eV, hole barrier 1.26 eV, dipole −0.76 eV and work of separation 2.96 J/m², with a bare work function of 3.41 eV for YMg and Mg–B nearest across (its joined cell's furthest atom, of Mg, moved 0.22 Å; less sure, for a field in a slab and states deep in a bare slab's gap)"], "bonding": "shortest distance across 2.40 Å (Mg–B, the film's atom first); contacts within 1.17 times their covalent radii and 0.7 Å of both atoms' shortest: Mg–B 7.7 per nm² at 2.40 Å, Y–B 23.1 per nm² at 2.52–2.81 Å, Y–Mg 3.9 per nm² at 3.50 Å", "structure": {"cell_A": [[5.476, 0.0, 0.0], [-2.738, 4.742, 0.0], [0.0, 0.0, 44.8]], "symbols": "Mg B B B B B B N B B B B B B N B B B B B B Mg Mg B B B B B B N B B B B B B N B B B B B B Mg Mg B B B B B B N B B B B B B N B B B B B B Mg Mg Y Mg Y Mg Y Mg Y Mg Y Mg Y", "substrate_atoms": 66, "positions_from_the_learned_potential_A": [[5.45, 0.01, 6.62], [3.55, 2.05, 6.72], [1.94, 2.05, 6.73], [2.74, 0.66, 6.73], [-0.87, 2.66, 7.87], [0.87, 2.66, 7.87], [0.0, 4.17, 7.87], [-2.74, 4.74, 8.69], [1.45, 4.0, 8.96], [-1.45, 4.0, 8.96], [0.0, 1.49, 8.96], [4.02, 2.32, 9.57], [1.46, 2.32, 9.57], [2.74, 0.1, 9.57], [2.74, 1.58, 9.92], [0.88, 3.67, 10.62], [-0.88, 3.67, 10.62], [0.0, 2.14, 10.62], [1.87, 4.24, 11.87], [-1.87, 4.24, 11.87], [-0.0, 1.01, 11.87], [2.74, 1.58, 12.01], [-0.0, 3.16, 13.17], [0.87, 0.5, 13.31], [4.6, 0.5, 13.31], [2.74, 3.74, 13.31], [1.85, 1.07, 14.57], [3.62, 1.07, 14.57], [2.74, 2.6, 14.57], [-0.0, 3.16, 15.26], [-1.28, 2.42, 15.6], [1.28, 2.42, 15.6], [-0.0, 4.64, 15.6], [1.28, 0.74, 16.24], [4.19, 0.74, 16.24], [2.74, 3.26, 16.24], [0.0, 0.0, 16.58], [3.62, 2.09, 17.27], [1.85, 2.09, 17.27], [2.74, 0.56, 17.27], [-0.87, 2.66, 18.52], [0.87, 2.66, 18.52], [-0.0, 4.17, 18.52], [0.0, 0.0, 18.66], [2.74, 1.58, 19.83], [0.87, 3.66, 19.97], [-0.87, 3.66, 19.97], [-0.0, 2.16, 19.97], [1.86, 4.23, 21.23], [-1.85, 4.23, 21.22], [-0.0, 1.02, 21.22], [2.74, 1.58, 21.92], [1.46, 0.84, 22.25], [4.02, 0.85, 22.27], [2.74, 3.06, 22.27], [1.29, 3.91, 22.88], [-1.28, 3.89, 22.89], [-0.01, 1.69, 22.89], [0.01, 3.16, 23.19], [0.91, 0.52, 23.9], [4.6, 0.52, 23.98], [2.75, 3.73, 23.98], [2.05, 1.18, 24.91], [3.62, 1.05, 25.33], [2.72, 2.61, 25.33], [0.4, 3.39, 25.2], [0.49, 3.44, 38.18], [3.23, 1.85, 37.14], [0.49, 0.27, 36.42], [0.49, 3.44, 35.15], [3.23, 1.86, 33.98], [0.49, 0.28, 32.99], [0.49, 3.44, 31.9], [3.23, 1.86, 30.77], [0.52, 0.3, 29.7], [0.51, 3.46, 28.64], [3.23, 1.87, 27.53], [0.33, 0.19, 26.44]], "relaxed_positions_A": [[5.45, 0.01, 6.62], [3.55, 2.05, 6.72], [1.94, 2.05, 6.73], [2.74, 0.66, 6.73], [-0.87, 2.66, 7.87], [0.87, 2.66, 7.87], [0.0, 4.17, 7.87], [-2.74, 4.74, 8.69], [1.45, 4.0, 8.96], [-1.45, 4.0, 8.96], [0.0, 1.49, 8.96], [4.02, 2.32, 9.57], [1.46, 2.32, 9.57], [2.74, 0.1, 9.57], [2.74, 1.58, 9.92], [0.88, 3.67, 10.62], [-0.88, 3.67, 10.62], [0.0, 2.14, 10.62], [1.87, 4.24, 11.87], [-1.87, 4.24, 11.87], [0.0, 1.01, 11.87], [2.74, 1.58, 12.01], [0.0, 3.16, 13.17], [0.87, 0.5, 13.31], [4.6, 0.5, 13.31], [2.74, 3.74, 13.31], [1.85, 1.07, 14.57], [3.62, 1.07, 14.57], [2.74, 2.6, 14.57], [0.0, 3.16, 15.26], [-1.28, 2.42, 15.6], [1.28, 2.42, 15.6], [0.0, 4.64, 15.6], [1.28, 0.74, 16.24], [4.19, 0.74, 16.24], [2.74, 3.26, 16.24], [0.0, 0.0, 16.58], [3.62, 2.09, 17.27], [1.85, 2.09, 17.27], [2.74, 0.56, 17.27], [-0.87, 2.66, 18.52], [0.87, 2.66, 18.52], [0.0, 4.17, 18.52], [0.0, 0.0, 18.66], [2.74, 1.58, 19.83], [0.87, 3.66, 19.97], [-0.87, 3.66, 19.97], [0.0, 2.16, 19.97], [1.85, 4.23, 21.23], [-1.86, 4.22, 21.22], [-0.02, 1.02, 21.22], [2.72, 1.57, 21.91], [1.44, 0.83, 22.24], [4.01, 0.84, 22.26], [2.73, 3.05, 22.26], [1.28, 3.9, 22.89], [-1.29, 3.88, 22.89], [-0.03, 1.68, 22.89], [-0.0, 3.16, 23.19], [0.89, 0.51, 23.89], [4.57, 0.52, 23.97], [2.74, 3.7, 23.97], [2.08, 1.21, 24.85], [3.62, 1.03, 25.37], [2.7, 2.62, 25.37], [0.37, 3.38, 25.22], [0.64, 3.54, 38.2], [3.38, 1.95, 37.16], [0.64, 0.37, 36.44], [0.64, 3.54, 35.18], [3.38, 1.96, 34.0], [0.64, 0.38, 33.01], [0.64, 3.54, 31.92], [3.39, 1.96, 30.78], [0.67, 0.39, 29.72], [0.67, 3.54, 28.7], [3.34, 1.93, 27.58], [0.4, 0.23, 26.45]], "largest_force_eV_per_A": 0.027}, "notes_on_the_results": {"warnings": ["The slab of MgB₉N carries a field, by which its levels are put 0.57 eV lower at the interface than in its middle. The values are less sure for that.", "Alone, the slab of MgB₉N has states deep in its gap, as a face that isn't fully reconstructed does. Its bare levels, the dipole and the work may therefore be far from a real surface's, and so may the line-up where the crystals hardly bond."]}, "run_times": ["structure search with the learned potential PET-MAD and D3 (78 atoms): 232 s on 16 vCPUs (AMD EPYC).", "r²SCAN+rVV10 potentials and edges of a bulk crystal in our DFT code (22 atoms): 4 s on 16 vCPUs (AMD EPYC).", "HSE06 band edges of a bulk crystal in our DFT code (22 atoms): 10 s on 16 vCPUs (Intel Xeon).", "r²SCAN+rVV10 relaxation of a slab in our DFT code, 5 runs (12 to 78 atoms): 18 to 257 s each on 16 vCPUs (Intel Xeon).", "r²SCAN+rVV10 single point of a slab in our DFT code, 5 runs (12 to 78 atoms): 16 to 225 s each on 16 vCPUs (Intel Xeon)."]}